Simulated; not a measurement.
{"material": "I-4 Ni₃P(100) on P-4m2 InGaAs₂(100) [zincblende (110)]", "family": "metals on semiconductors and insulators", "design": {"substrate": "InGaAs2", "film": "Ni3P", "fit": 1}, "method": "One abrupt interface between two stoichiometric slabs in vacuum, at 0 K, with the film strained to the substrate. Indices are on the axes of each space group's standard setting. Each crystal was relaxed beforehand in r²SCAN+rVV10 in VASP. The learned potential PET-MAD ranked its faces and endings, and with D3 chose the arrangement, and but for magnetic metals and some other magnets set the film's thinning and inner displacements and each slab's far face, which DFT holds as they are. r²SCAN+rVV10 in our DFT code (PAW, 480 eV, dipole correction) relaxed up to 6 Å on each side of the interface, and the same atoms of each slab alone, for up to three pairs of endings. The values are those of the pair with the highest work of separation less the cost of its two cuts, which is the potential's less what the bare slabs gain in DFT. Band edges are those of the unstrained bulk crystals in HSE06, plus any spin–orbit shift from r²SCAN in VASP, lined up by the atoms' potentials in each slab's middle, and followed to the interface along any field there.", "check_against_measurements": {"summary": "The barriers were compared with published measurements on 249 pairs, whatever face was measured and with a pair's two barriers related by its measured gap, and were 0.45 eV off for electrons and 0.53 for holes (root mean square), with the largest misses on wide gaps. Their differences between two substrates under one metal beat predicting none, though for electrons only narrowly without the gaps of over 5 eV, but those between two metals on one substrate didn't: they were 0.44 eV off against 0.38, though 70% of those measured at 0.2 eV or more had the right sign. The works were compared with those of 62 pairs, mostly from liquid drops on ceramics or glass and then raised by 28% (the median by which the solid metals' calculated surface energies exceed their liquids' measured surface tensions), and were 0.76 J/m² too high on average, most of all on nitrides, SiC and diamond, and their differences were worse than predicting none (1.04 against 0.54 J/m²). The dipole is unchecked. Where two metals' barriers were calculated to differ by 0.65 eV or more, the measured difference was typically a third of that, so a ranking of metals is the calculation's, and may not hold in real contacts. The 25 electron barriers that were calculated at 0.6 eV or less, with 1.5 eV or more for holes, were 0.5 eV too low on average. About a fifth of the library was added after this comparison: most of its magnets, ordered alloys and semimetals, every crystal of over 24 atoms, and those with Pr, Nd or a noble gas. Eleven electron barriers with those metals, seven of them Cr's, were then 0.77 eV off, or 0.43 without Cr on BN, which was 2.2 eV too low. Three more were stopped unfinished.", "properties": {"electron barrier": {"bar": "missed, with an error in a change of substrate of 0.63 eV, against a bar of 0.40 and 1.31 for predicting no change", "least_change_taken_as_resolved": "0.65 eV"}, "hole barrier": {"bar": "missed, with an error in a change of substrate of 0.80 eV, against a bar of 0.40 and 1.71 for predicting no change", "least_change_taken_as_resolved": "0.8 eV"}}, "failed": {"a barrier's change between two metals on one substrate": "an error of 0.44 eV, against a bar of 0.40 and 0.38 for predicting no change", "work of separation": "an error in a change of 1.04 J/m², against a bar of 0.45 and 0.54 for predicting no change"}}, "known_limit": "Against measurements of liquid metals on crystals with a gap, this method's works of separation did worse than predicting no change. They are those of ideal, clean faces, and can be many times the measured ones, above all on diamond, SiC and nitrides.", "warnings": ["Under this face, InGaAs₂'s ordered cell has planes with unlike shares of In and Ga, where a random alloy's are alike. So its bare levels and the values belong to this ordering and ending, and needn't be the alloy's.", "InGaAs₂ is a small ordered cell, which stands for a crystal whose mixed atoms are usually disordered. Its gap and band edges may differ from a random one's by a few tenths of an eV.", "Nothing tests how far the two crystals would react in time, or whether this interface could be grown. Other faces, endings or oxygen contents can give very different values."], "caution": "Some of these results are doubtful; see the notes after them.", "substrate": {"formula": "InGaAs2", "space_group": "P-4m2", "lattice_lengths_A": [4.129, 4.129, 5.929], "face": "(100)", "cells_in_the_ending": 1, "outer_planes_before_relaxing": "GaAs, InAs at 2.1 Å", "on_the_relaxed_bare_face": "each element's outermost atom lies at a depth of 0.0 Å for As, 0.8 Å for Ga and 2.2 Å for In", "hse06_gap_eV": 0.56, "r2scan_rvv10_gap_without_spin_orbit_coupling_eV": 0.33, "spin_orbit_coupling_included": true, "bare_ionisation_energy_eV": 5.18, "bare_electron_affinity_eV": 4.62}, "film": {"formula": "Ni3P", "space_group": "I-4", "lattice_lengths_A": [8.844, 8.844, 4.317], "face": "(100)", "cells_in_the_ending": 1, "outer_planes_before_relaxing": "NiP, Ni at 0.4 Å, Ni₂ at 0.8 Å, Ni at 1.2 Å", "on_the_relaxed_bare_face": "each element's outermost atom lies at a depth of 0.0 Å for P and 0.1 Å for Ni", "note": "The lattice lengths are the unstrained crystal's, and the bare levels the strained film's.", "bare_work_function_eV": 4.89}, "fit": "2 cells of Ni₃P(100) on 3 of InGaAs₂(100), with [001] along [010], in 73.4 Å² and 168 atoms; the film is strained by +0.6% and −4.4% in the plane and +2.8% along its normal", "values": {"electron_barrier_eV": 0.16, "hole_barrier_eV": 0.4, "work_of_separation_J_per_m2": 1.78, "shortest_distance_across_A": 2.21, "interface_dipole_eV": 0.12}, "standard_errors": {"electron_barrier_eV": 0.2, "hole_barrier_eV": 0.2, "interface_dipole_eV": 0.2}, "definitions": {"electron_barrier_eV": "The substrate's conduction edge less the Fermi level.", "hole_barrier_eV": "The Fermi level less the substrate's valence edge.", "work_of_separation_J_per_m2": "The energy to part the interface into two relaxed slabs, with the film still strained.", "shortest_distance_across_A": "The shortest distance between an atom of the substrate and one of the film.", "interface_dipole_eV": "How far joining raises the film's levels against the substrate's, from where a common vacuum level puts them.", "standard_errors": "Rough allowances for tied endings, a field in a slab, charge in r²SCAN's bands or a semimetal's gap on the k-mesh. They aren't statistical, and leave out the method's own error."}, "search": ["the learned potential PET-MAD, with D3's dispersion, relaxed 96 placings of 6 pairs of endings, and has a work of separation of 1.84 J/m² for this one", "InGaAs₂ ends, before relaxing and in one cell of its face, in GaAs, InAs at 2.1 Å", "Ni₃P ends, before relaxing and in one cell of its face, in NiP, Ni at 0.4 Å, Ni₂ at 0.8 Å, Ni at 1.2 Å", "InGaAs₂'s indices are on its ordered cell's axes, and its (100) is the (110) face of its parent zincblende"], "other_endings": ["in the same DFT with Ni₃P ending in Ni, NiP at 0.4 Å, Ni at 0.7 Å, NiP at 1.3 Å (the cut goes through a plane of Ni₂, and leaves it partly filled, with Ni), which ranks 0.10 J/m² behind: electron barrier 0.12 eV, hole barrier 0.44 eV, dipole +0.06 eV and work of separation 1.79 J/m², with a bare work function of 4.80 eV for Ni₃P and Ni–As nearest across (its joined cell's furthest atom, of Ga, moved 1.29 Å; less sure, for charge in r²SCAN's own bands and a rearranged joined cell)", "in the same DFT with InGaAs₂ ending in InAs, GaAs at 2.1 Å, which ranks 0.14 J/m² behind: electron barrier −0.06 eV, hole barrier 0.62 eV, dipole +0.55 eV and work of separation 1.64 J/m², with a bare ionisation energy of 4.96 eV for InGaAs₂ and Ni–As nearest across (its joined cell's furthest atom, of In, moved 1.28 Å; less sure, for charge in r²SCAN's own bands, a negative barrier and a rearranged joined cell)"], "bonding": "shortest distance across 2.21 Å (Ni–As, the film's atom first); contacts within 1.17 times their covalent radii and 0.7 Å of both atoms' shortest: Ni–As 13.6 per nm² at 2.21–2.66 Å, Ni–Ga 9.5 per nm² at 2.35–2.74 Å, P–Ga 1.4 per nm² at 2.64 Å", "structure": {"cell_A": [[4.129, 0.0, 0.0], [0.0, 17.787, 0.0], [0.0, 0.0, 50.4]], "symbols": "In As Ga As In As Ga As In As Ga As In As Ga As In As Ga As In As Ga As In As Ga As In As Ga As In As Ga As In As Ga As In As Ga As In As Ga As In As Ga As In As Ga As In As Ga As In As Ga As In As Ga As In As Ga As Ni P Ni Ni Ni Ni P Ni Ni P Ni Ni Ni Ni P Ni Ni P Ni Ni Ni Ni P Ni Ni P Ni Ni Ni Ni P Ni Ni P Ni Ni Ni Ni P Ni Ni P Ni Ni Ni Ni P Ni Ni P Ni Ni Ni Ni P Ni Ni P Ni Ni Ni Ni P Ni Ni P Ni Ni Ni Ni P Ni Ni P Ni Ni Ni Ni P Ni Ni P Ni Ni Ni Ni P Ni Ni P Ni Ni Ni Ni P Ni", "substrate_atoms": 72, "positions_from_the_learned_potential_A": [[4.12, 17.37, 7.35], [2.06, 4.1, 6.71], [2.07, 2.98, 8.91], [0.0, 1.6, 8.96], [0.0, 17.78, 11.05], [2.06, 4.31, 11.02], [2.06, 2.96, 13.1], [0.0, 1.6, 13.1], [0.0, 0.0, 15.16], [2.06, 4.33, 15.16], [2.06, 2.96, 17.23], [0.0, 1.6, 17.23], [0.0, 0.0, 19.29], [2.06, 4.33, 19.29], [2.06, 2.96, 21.35], [0.0, 1.6, 21.35], [0.0, 0.0, 23.42], [2.06, 4.33, 23.42], [2.07, 2.92, 25.49], [4.13, 1.54, 25.56], [0.08, 17.59, 27.57], [2.17, 4.27, 27.6], [2.14, 3.21, 29.8], [0.44, 1.3, 29.76], [4.12, 5.51, 7.35], [2.06, 10.03, 6.71], [2.07, 8.91, 8.91], [0.0, 7.53, 8.96], [0.0, 5.92, 11.05], [2.06, 10.24, 11.02], [2.06, 8.89, 13.1], [0.0, 7.53, 13.1], [0.0, 5.93, 15.16], [2.06, 10.26, 15.16], [2.06, 8.89, 17.23], [0.0, 7.53, 17.23], [0.0, 5.93, 19.29], [2.06, 10.26, 19.29], [2.06, 8.89, 21.35], [0.0, 7.53, 21.35], [0.0, 5.93, 23.42], [2.06, 10.26, 23.42], [2.05, 8.86, 25.44], [0.0, 7.47, 25.57], [0.1, 5.88, 27.73], [1.99, 10.54, 27.26], [1.87, 9.37, 29.33], [3.93, 8.01, 29.37], [4.12, 11.44, 7.35], [2.06, 15.96, 6.71], [2.07, 14.84, 8.91], [0.0, 13.46, 8.96], [0.0, 11.85, 11.05], [2.06, 16.17, 11.02], [2.06, 14.82, 13.1], [0.0, 13.46, 13.1], [0.0, 11.86, 15.16], [2.06, 16.19, 15.16], [2.06, 14.82, 17.23], [0.0, 13.46, 17.23], [0.0, 11.86, 19.29], [2.06, 16.19, 19.29], [2.06, 14.82, 21.35], [0.0, 13.46, 21.35], [0.0, 11.86, 23.42], [2.06, 16.19, 23.42], [2.03, 14.85, 25.42], [4.09, 13.53, 25.41], [4.07, 12.14, 27.62], [2.11, 15.97, 27.57], [1.01, 14.22, 29.11], [2.9, 11.95, 30.37], [1.79, 17.1, 43.63], [3.86, 16.4, 43.69], [0.85, 4.25, 43.22], [2.83, 14.57, 43.05], [3.94, 0.73, 42.96], [2.8, 3.04, 42.6], [1.88, 1.06, 42.33], [0.79, 15.43, 42.03], [2.9, 16.82, 41.48], [3.87, 4.55, 41.5], [0.72, 2.5, 41.2], [1.82, 4.7, 40.74], [0.79, 17.73, 40.62], [2.83, 1.49, 40.33], [1.7, 15.83, 40.0], [3.76, 15.03, 39.85], [3.78, 3.76, 39.31], [1.71, 3.0, 39.19], [2.85, 17.36, 38.9], [0.72, 1.17, 38.6], [1.87, 14.13, 38.4], [0.72, 16.32, 38.06], [3.92, 14.29, 37.62], [2.84, 2.04, 37.58], [0.77, 3.45, 37.07], [1.86, 0.09, 37.03], [2.79, 15.85, 36.59], [3.93, 0.26, 36.27], [2.78, 4.31, 36.08], [0.79, 14.82, 35.75], [3.77, 2.47, 35.49], [1.72, 1.73, 35.36], [1.71, 17.15, 34.82], [3.78, 16.36, 34.66], [0.77, 3.97, 34.37], [2.87, 14.45, 34.02], [3.95, 0.82, 33.91], [2.77, 2.98, 33.47], [1.87, 0.98, 33.12], [0.87, 15.39, 33.14], [2.87, 16.82, 32.66], [3.96, 4.47, 32.42], [0.67, 2.47, 32.01], [1.91, 4.63, 31.65], [0.73, 17.63, 31.53], [2.72, 1.34, 31.1], [1.86, 15.89, 31.0], [3.92, 15.16, 30.95], [1.79, 8.21, 43.63], [3.86, 7.51, 43.69], [0.85, 13.15, 43.22], [2.83, 5.68, 43.05], [3.94, 9.62, 42.96], [2.8, 11.94, 42.6], [1.88, 9.96, 42.33], [0.79, 6.53, 42.03], [2.9, 7.93, 41.48], [3.87, 13.45, 41.5], [0.72, 11.4, 41.2], [1.82, 13.59, 40.74], [0.79, 8.83, 40.62], [2.83, 10.38, 40.33], [1.7, 6.94, 40.0], [3.76, 6.14, 39.85], [3.78, 12.65, 39.31], [1.71, 11.89, 39.19], [2.85, 8.47, 38.9], [0.72, 10.06, 38.6], [1.87, 5.24, 38.4], [0.72, 7.43, 38.06], [3.92, 5.4, 37.62], [2.84, 10.94, 37.58], [0.77, 12.34, 37.07], [1.86, 8.99, 37.03], [2.79, 6.96, 36.59], [3.93, 9.17, 36.26], [2.78, 13.22, 36.06], [0.78, 5.91, 35.75], [3.77, 11.39, 35.46], [1.73, 10.64, 35.3], [1.68, 8.25, 34.83], [3.77, 7.45, 34.67], [0.8, 12.89, 34.36], [2.82, 5.55, 34.06], [3.88, 9.71, 33.88], [2.81, 11.9, 33.37], [1.76, 9.87, 33.11], [0.8, 6.37, 33.14], [2.86, 7.85, 32.7], [4.07, 13.45, 32.43], [0.8, 11.47, 31.77], [1.97, 13.72, 31.55], [0.83, 8.6, 31.47], [2.97, 9.96, 31.35], [1.86, 6.71, 31.21], [3.91, 6.12, 30.8]], "relaxed_positions_A": [[4.12, 17.37, 7.35], [2.06, 4.1, 6.71], [2.07, 2.98, 8.91], [0.0, 1.6, 8.96], [0.0, 17.78, 11.05], [2.06, 4.31, 11.02], [2.06, 2.96, 13.1], [0.0, 1.6, 13.1], [0.0, 0.0, 15.16], [2.06, 4.33, 15.16], [2.06, 2.96, 17.23], [0.0, 1.6, 17.23], [0.0, 0.0, 19.29], [2.06, 4.33, 19.29], [2.06, 2.96, 21.35], [0.0, 1.6, 21.35], [0.0, 0.0, 23.42], [2.06, 4.33, 23.42], [2.08, 2.92, 25.49], [4.14, 1.54, 25.56], [0.08, 17.61, 27.59], [2.21, 4.26, 27.6], [2.12, 3.19, 29.82], [0.43, 1.33, 29.76], [4.12, 5.51, 7.35], [2.06, 10.03, 6.71], [2.07, 8.91, 8.91], [0.0, 7.53, 8.96], [0.0, 5.92, 11.05], [2.06, 10.24, 11.02], [2.06, 8.89, 13.1], [0.0, 7.53, 13.1], [0.0, 5.93, 15.16], [2.06, 10.26, 15.16], [2.06, 8.89, 17.23], [0.0, 7.53, 17.23], [0.0, 5.93, 19.29], [2.06, 10.26, 19.29], [2.06, 8.89, 21.35], [0.0, 7.53, 21.35], [0.0, 5.93, 23.42], [2.06, 10.26, 23.42], [2.05, 8.88, 25.46], [-0.0, 7.49, 25.56], [0.15, 5.87, 27.67], [2.01, 10.55, 27.3], [1.91, 9.31, 29.34], [3.96, 7.94, 29.34], [4.12, 11.44, 7.35], [2.06, 15.96, 6.71], [2.07, 14.84, 8.91], [0.0, 13.46, 8.96], [0.0, 11.85, 11.05], [2.06, 16.17, 11.02], [2.06, 14.82, 13.1], [0.0, 13.46, 13.1], [0.0, 11.86, 15.16], [2.06, 16.19, 15.16], [2.06, 14.82, 17.23], [0.0, 13.46, 17.23], [0.0, 11.86, 19.29], [2.06, 16.19, 19.29], [2.06, 14.82, 21.35], [0.0, 13.46, 21.35], [0.0, 11.86, 23.42], [2.06, 16.19, 23.42], [2.02, 14.83, 25.41], [4.08, 13.5, 25.42], [4.09, 12.16, 27.68], [2.12, 15.97, 27.56], [0.97, 14.29, 29.09], [2.92, 11.95, 30.44], [1.78, 17.11, 43.67], [3.85, 16.4, 43.73], [0.85, 4.26, 43.26], [2.82, 14.58, 43.08], [3.93, 0.73, 43.0], [2.79, 3.05, 42.63], [1.88, 1.07, 42.37], [0.79, 15.43, 42.07], [2.89, 16.83, 41.52], [3.86, 4.56, 41.54], [0.71, 2.51, 41.24], [1.81, 4.71, 40.78], [0.78, 17.73, 40.66], [2.83, 1.49, 40.37], [1.69, 15.84, 40.04], [3.76, 15.04, 39.89], [3.77, 3.77, 39.35], [1.7, 3.01, 39.22], [2.85, 17.37, 38.94], [0.71, 1.17, 38.64], [1.86, 14.14, 38.44], [0.72, 16.33, 38.1], [3.92, 14.3, 37.66], [2.83, 2.05, 37.62], [0.77, 3.46, 37.11], [1.85, 0.1, 37.07], [2.78, 15.86, 36.63], [3.92, 0.26, 36.3], [2.77, 4.32, 36.11], [0.78, 14.83, 35.77], [3.76, 2.48, 35.52], [1.71, 1.73, 35.39], [1.7, 17.16, 34.84], [3.77, 16.37, 34.68], [0.76, 3.98, 34.4], [2.86, 14.47, 34.05], [3.94, 0.83, 33.92], [2.76, 2.99, 33.51], [1.86, 0.98, 33.13], [0.86, 15.39, 33.16], [2.85, 16.82, 32.68], [3.96, 4.46, 32.44], [0.67, 2.45, 32.01], [1.9, 4.62, 31.67], [0.72, 17.63, 31.55], [2.72, 1.3, 31.12], [1.85, 15.88, 31.0], [3.91, 15.14, 30.98], [1.78, 8.21, 43.67], [3.85, 7.51, 43.73], [0.85, 13.15, 43.26], [2.82, 5.68, 43.08], [3.93, 9.63, 43.0], [2.79, 11.94, 42.63], [1.88, 9.96, 42.37], [0.79, 6.54, 42.07], [2.89, 7.94, 41.52], [3.86, 13.45, 41.54], [0.71, 11.4, 41.24], [1.81, 13.6, 40.78], [0.78, 8.84, 40.66], [2.83, 10.38, 40.37], [1.69, 6.94, 40.04], [3.76, 6.14, 39.89], [3.77, 12.66, 39.35], [1.7, 11.9, 39.22], [2.85, 8.47, 38.94], [0.71, 10.06, 38.64], [1.86, 5.24, 38.44], [0.72, 7.43, 38.1], [3.92, 5.4, 37.66], [2.83, 10.94, 37.62], [0.77, 12.35, 37.11], [1.85, 8.99, 37.07], [2.78, 6.96, 36.63], [3.92, 9.18, 36.28], [2.78, 13.23, 36.09], [0.78, 5.92, 35.78], [3.76, 11.39, 35.48], [1.72, 10.64, 35.34], [1.68, 8.26, 34.85], [3.77, 7.46, 34.71], [0.8, 12.9, 34.4], [2.82, 5.55, 34.08], [3.89, 9.71, 33.89], [2.8, 11.9, 33.42], [1.77, 9.86, 33.13], [0.8, 6.36, 33.18], [2.88, 7.84, 32.72], [4.05, 13.45, 32.45], [0.82, 11.45, 31.8], [1.94, 13.72, 31.57], [0.84, 8.61, 31.46], [2.98, 9.95, 31.38], [1.84, 6.7, 31.25], [3.89, 6.11, 30.84]], "largest_force_eV_per_A": 0.027}, "notes_on_the_results": {"warnings": ["The Fermi level has reached r²SCAN's own conduction band, whose carriers hold it back, so the barriers are less sure. The edges are read just behind the relaxed atoms.", "The joined cell has rearranged, moving an atom of As in InGaAs₂ by 2.1 Å, and another search could end elsewhere.", "The crystals have begun to react or mix, and the values include that. These atoms have lost at least half of their shortest bonds to their own crystal, and are bonded to the other: 1 Ga of InGaAs₂ (from As to Ni)."]}, "run_times": ["structure search with the learned potential PET-MAD and D3 (168 atoms): 659 s on 16 vCPUs (AMD EPYC).", "r²SCAN+rVV10 potentials and edges of a bulk crystal in our DFT code (4 atoms): 6 s on 16 vCPUs (AMD EPYC).", "HSE06 band edges of a bulk crystal in our DFT code (4 atoms): 7 s on 16 vCPUs (AMD EPYC).", "r²SCAN+rVV10 relaxation of a slab in our DFT code, 7 runs (72 to 168 atoms): 105 to 1,750 s each on 16 vCPUs (Intel Xeon).", "r²SCAN+rVV10 single point of a slab in our DFT code, 3 runs (168 atoms): 229 to 263 s each on 60 vCPUs (AMD EPYC, Intel Xeon).", "r²SCAN+rVV10 single point of a slab in our DFT code, 4 runs (72 to 96 atoms): 164 to 210 s each on 16 vCPUs (Intel Xeon)."]}